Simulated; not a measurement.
{"film": "amorphous InGaZnO₄ of low density (4.75 g/cm³)", "defect": "one added O", "series": "Added O atoms in amorphous InGaZnO₄ of low density (4.75 g/cm³), from site to site", "method": "Plane-wave PAW DFT in our DFT code, at the one k-point (¼, ¼, ¼) and at the film's own fixed lattice. r²SCAN found the structures, with the middle of a smooth cutoff at 330 eV in the searches and then at 540 eV. HSE06, DD-PBE0 and HISS are single points at those structures, at 510 eV. DD-PBE0 has 1/ε∞ = 0.337 of exact exchange, by the film's calculated ε∞, and HISS is a double range-separated hybrid. An even number of electrons was relaxed without spin, and then tested for a lower magnetic state in r²SCAN, but in the hybrids only at a peroxide's saddles with a narrow gap. \"HSE06, relaxed\" is no single point, but has each structure converged again in HSE06. At each charge DFT relaxed starting structures about the site. Where a first round of those gave a form of the wanted sort, with an even number of electrons, a learned potential proposed more. The lowest form of that sort was taken, which needn't be the lowest in the cell. Where hops were searched, it then settled, step by step, into any lower minimum that it reaches with its charge kept, either over less than 0.2 eV or, if that minimum is no hop away, by a way no higher than its lowest hop. The film wasn't annealed about it. At −2 the added O is an oxide ion like the rest, and is taken to be the one that is left over when all O are matched to the perfect film's sites by the least movement. At 0 two O are bonded, as a peroxide. The first starts lay within about 3.5 Å of the chosen O, and were followed wherever they relaxed to. The charge −1, which has one hole within 4.2 Å of the added O, was searched from their forms. A single hole counts as trapped if two atoms have at least 0.45 of its spin in r²SCAN, by Hirshfeld's moments. r²SCAN tends to spread a hole, and to distort the film too little about it. It may find none where a hybrid would, and the hybrids' single points may bind one too weakly. That, or a missed form, would make the correlation energy U too low. So a hole was also relaxed in HSE06 directly, with the metals pushed back from one O near the defect, and the spin set there. It began from r²SCAN's lowest minimum, or from the form with no hole, and r²SCAN's starts may include its result. In \"HSE06, relaxed\", levels and comparisons between sites take the lower of the two forms, unless that hole went over 4.2 Å away. Where it's over 0.1 eV the lower, those comparisons leave out the other methods' values that involve this charge, as a film's means always do. They leave out those values in every method where HSE06's hole didn't stay at the defect, and r²SCAN's lies over 0.2 eV above one that spread or went elsewhere. A hop moves the defect by over 1.5 Å, or changes which anions are bonded to each other. It keeps its charge all the way, and in r²SCAN has a barrier back of at least 0.15 eV. Ways on which the charge leaves for a band weren't aimed at, and don't count. An oxide ion often moves by pushing on the next, so any O within 3 Å of it may make that move. But where the spare's own place moves no more than 1.5 Å, it's called a rearrangement, and isn't ranked among the ion's hops. A peroxide's paths were searched without spin, so a lower one on which its two holes part would be missed. A hop's barrier is r²SCAN's highest saddle over the start, with no zero-point energy or correction for images. Where it has several, those within 0.1 eV of that one were tested too, and some lower ones, as where its prefactor is large. So was every saddle at which a peroxide's bond is over 1.6 Å long, or shared with a third O, as the hybrids raise those. Its rate adds the waiting time over any of them that lengthens the wait by a quarter or more in some method. An untested one may still be the slowest. A rate is along that one way, and counts no time in any minimum but the start. A hop's end may fall further. A single hop may be undone, so these aren't the activation energies of diffusion. Climbing-image nudged elastic bands (NEBs) ran towards the likeliest neighbouring minima. A saddle was sought at each hump, and any that converged was relaxed down both sides, until saddles, or NEBs with no hump, joined the two ends, or a few rounds had run. The lowest hops found are given, with each sort of end in turn. Rates are from harmonic transition-state theory with quantum modes and no thermal expansion, times Skodje and Truhlar's tunnelling factor for a parabolic barrier. A prefactor is one saddle's rate divided by exp(−barrier/kT), so it includes the zero-point energy, which the barrier leaves out. Every method's rate has r²SCAN's prefactor, in which any other mode within 15 cm⁻¹ of zero counts as 15. The modes are the whole cell's, at the lower cutoff. Structures and charges are r²SCAN's. A way that was still unjoined after a few rounds of NEBs was dropped, unless those put it under every joined hop, in which case more were run. In, Ga and Zn count as bonded to O, F or N within 2.65, 2.35 and 2.5 Å, and to Cl within 0.35 more. Two anions are bonded within 2.1 Å, or 2.3 with Cl. A metal's count of O leaves out an added O₂. Its bond to O is broken or made if it passes that length by 0.15 Å on both sides.", "film's_making": "The film is modelled by 8 cubic, periodic and stoichiometric cells of 168 atoms, with no surface and no hydrogen of their own. A learned potential cooled each from a melt, at 10 K/ps from 1,900 to 700 K, in a swollen box that it then released, which left it less dense, with wider voids. r²SCAN relaxed the cells to zero pressure, though a cube keeps a shear stress of about 1 GPa, and aged them: it put a vacancy (neutral, and +2) or a proton at each O, or a hydride beside each metal atom, relaxed, undid that and relaxed again, and kept any form that was over 0.04 eV lower with no O–O or metal–metal bond. A wider search can still find lower ones. A sputtered or ALD film isn't made so, and its structure may differ.", "known_errors": "At 14 sites of seven such defects in two compositions, r²SCAN's search was repeated with about twice the starts and paths. Two, of F and Cl in an O's place, found lower starts and hadn't ended. Of the others' 14 lowest barriers, eight stayed within 0.05 eV, and six fell, by 3 to 23%, so a lower hop is often missed. Converged again in cells four times as large, in r²SCAN at the lower cutoff, 13 barriers moved by 0.06 eV (root mean square; 4% of their mean), and one of them by about 20%. Another, which moves 26 atoms, didn't converge there. At the same structures, 94 r²SCAN barriers, none of them O₂'s, differed in VASP by 0.05 eV (root mean square; 4% of their mean), and the oxide ion's by 9%. Against the RPA at the same structures, 131 barriers of F, Cl, N₂ and the oxide ion differed by 8% in r²SCAN, 4% in HSE06, 5% in DD-PBE0 and 14% in HISS (root mean squares, over their mean of 1.3 eV). But 31 of a peroxide were on average 5% under the RPA's in r²SCAN, and 28% over it in HSE06, 33% in DD-PBE0 and 55% in HISS. These defects' prefactors weren't tested, and nor was the harmonic approximation.", "lab_check": "We know of no measured barrier or rate that is surely this defect's, so these values are unchecked.", "cell": {"atoms": "In24 Ga24 Zn24 O96", "side_Å": 13.92, "film's_density_g/cm³": 4.75}, "site": "cell 1, site 149, an O that was chosen at random, apart from its cell's others", "charges": [{"charge": "−2", "start": {"it_is": "an oxide ion", "its_anions": [{"atom": "O", "its_metals_(and_how_many_O_each_has)": "Ga at 1.82 Å (4 O), Zn at 2.06 Å (4 O), In at 2.10 Å (5 O)", "Bader_charge_e": -1.3}]}, "other_charges'_lowest_forms,_with_electrons_at_the_conduction_edge": {"0": {"away_Å": 2.8, "over_this_start,_with_that_move_but_no_barrier_eV": {"r²SCAN": 1.74, "HSE06": 1.84, "DD-PBE0": 2.9, "HISS": 2.24}}, "−1": {"away_Å": 0.2, "over_this_start,_with_that_move_but_no_barrier_eV": {"r²SCAN": 1.03, "HSE06": 1.36, "DD-PBE0": 2.06, "HISS": 1.86}}}, "search": "85 relaxations at neighbouring places, 55 NEBs and 57 saddles, some of which may be the same", "hops": [{"hop": "the spare oxide ion moves on", "the_spare's_place_moves,_whichever_O_takes_it,_by_Å": 4.06, "saddles_on_the_way": 4, "film's_change": {"furthest_move": "O by 1.84 Å", "move_over_0.5_Å": "7 O, 1 Zn, 2 Ga and 1 In", "bonds_broken": "3 In–O, 3 Ga–O and 3 Zn–O", "bonds_made": "1 In–O, 4 Ga–O and 2 Zn–O"}, "saddle": {"its_unstable_mode_moves_most": "O", "moving_O's_metals": "Ga at 1.84 Å (4 O), Ga at 1.84 Å (4 O)", "atoms_within_3.5_Å_of_the_moving_O_xyz": "O 0.00 0.00 0.00; Ga -0.49 0.68 1.64; Ga -1.29 -1.12 -0.69; Ga 0.37 1.66 -1.63; Ga 1.64 -1.68 0.79; O 1.24 0.15 -2.23; O -2.60 -0.83 0.59; O 2.82 0.04 0.54; O 0.94 1.75 2.17; O -1.69 2.11 1.24; O 0.34 -2.44 1.80; O -0.80 -2.81 -0.94; O 1.08 2.86 -0.39; Ga 2.85 -0.31 -1.42; O 2.34 -2.03 -0.83; Zn 2.40 1.91 0.97; O -2.35 -0.74 -2.21; O -1.33 2.09 -2.26; O -1.40 0.08 3.09", "imaginary_wavenumber_cm⁻¹": 118}, "end": {"it_is": "an oxide ion", "its_anions": [{"atom": "O", "its_metals_(and_how_many_O_each_has)": "Ga at 1.83 Å (4 O), Ga at 1.84 Å (4 O), Zn at 2.00 Å (4 O)", "Bader_charge_e": -1.3}]}, "end_over_the_start_eV": {"r²SCAN": 0.07, "HSE06": 0.02, "DD-PBE0": -0.02, "HISS": -0.07}, "barrier_eV": {"r²SCAN": 0.48, "HSE06": 0.5, "DD-PBE0": 0.53, "HISS": 0.56}, "barrier's_range_across_methods": {"eV": 0.08, "percent_of_their_mean": 16}, "zero-point_change_eV": -0.01, "other_saddles_that_slow_it": [{"over_r²SCAN's_highest_eV": {"r²SCAN": 0.0, "HSE06": -0.05, "DD-PBE0": -0.05, "HISS": -0.03}, "imaginary_wavenumber_cm⁻¹": 120, "zero-point_change_eV": -0.02, "prefactor_THz": {"100 °C": 25.0, "250 °C": 24.0, "400 °C": 23.0}}], "rates": {"100 °C": {"prefactor_THz": 9.1, "log10_of_the_rate_per_second": {"r²SCAN": 6.4, "HSE06": 6.2, "DD-PBE0": 5.7, "HISS": 5.3}, "range_in_decades": 1.1}, "250 °C": {"prefactor_THz": 8.9, "log10_of_the_rate_per_second": {"r²SCAN": 8.2, "HSE06": 8.1, "DD-PBE0": 7.8, "HISS": 7.5}, "range_in_decades": 0.7}, "400 °C": {"prefactor_THz": 8.8, "log10_of_the_rate_per_second": {"r²SCAN": 9.2, "HSE06": 9.1, "DD-PBE0": 8.9, "HISS": 8.7}, "range_in_decades": 0.6}}, "notes": ["Its rates count the other saddle given too, while the barrier and the prefactor beside them are those of r²SCAN's highest alone. A height over it is from single points at both saddles, as the search left them, with spin tested only at a narrow gap."]}, {"hop": "the spare oxide ion moves on", "the_spare's_place_moves,_whichever_O_takes_it,_by_Å": 5.3, "saddles_on_the_way": 6, "film's_change": {"furthest_move": "O by 2.10 Å", "move_over_0.5_Å": "17 O, 4 Zn, 5 Ga and 3 In", "bonds_broken": "5 In–O, 3 Ga–O and 9 Zn–O", "bonds_made": "4 In–O, 5 Ga–O and 5 Zn–O"}, "saddle": {"its_unstable_mode_moves_most": "Ga", "moving_O's_metals": "Ga at 1.88 Å (4 O), Zn at 2.01 Å (4 O), Zn at 2.09 Å (4 O)", "atoms_within_3.5_Å_of_the_moving_O_xyz": "O 0.00 0.00 0.00; Ga -0.02 -1.26 -1.40; Zn 1.73 0.71 0.72; Zn -1.15 1.19 -1.28; Ga -0.08 -0.54 2.54; O -0.77 -0.12 -2.68; O -1.38 -2.39 -0.97; O 2.93 -0.49 -0.14; O 1.68 -0.24 2.51; Zn -2.28 -2.02 0.62; O 1.44 2.66 0.79; O -2.89 1.13 -0.54; O -1.32 -1.82 2.21; O 1.38 -2.10 -2.21; Zn 2.70 -0.65 -2.04", "imaginary_wavenumber_cm⁻¹": 104}, "end": {"it_is": "an oxide ion", "its_anions": [{"atom": "O", "its_metals_(and_how_many_O_each_has)": "Ga at 1.84 Å (4 O), Ga at 1.89 Å (5 O), Ga at 1.90 Å (5 O)", "Bader_charge_e": -1.32}]}, "end_over_the_start_eV": {"r²SCAN": -0.17, "HSE06": -0.44, "DD-PBE0": -0.58, "HISS": -0.73}, "barrier_eV": {"r²SCAN": 0.75}, "barrier's_range_across_methods": {"eV": 0.18, "percent_of_their_mean": 27}, "zero-point_change_eV": 0.05, "other_saddles_that_slow_it": [{"over_r²SCAN's_highest_eV": {"r²SCAN": -0.03, "HSE06": 0.11, "DD-PBE0": 0.22, "HISS": 0.37}, "imaginary_wavenumber_cm⁻¹": 70, "zero-point_change_eV": -0.04, "prefactor_THz": {"100 °C": 60.0, "250 °C": 55.0, "400 °C": 53.0}}], "rates": {"100 °C": {"prefactor_THz": 5.5, "log10_of_the_rate_per_second": {"r²SCAN": 2.6, "HSE06": 2.8, "DD-PBE0": 1.9, "HISS": 1.1}, "range_in_decades": 1.7}, "250 °C": {"prefactor_THz": 7.7, "log10_of_the_rate_per_second": {"r²SCAN": 5.6, "HSE06": 5.8, "DD-PBE0": 5.3, "HISS": 4.7}, "range_in_decades": 1.1}, "400 °C": {"prefactor_THz": 9.0, "log10_of_the_rate_per_second": {"r²SCAN": 7.3, "HSE06": 7.4, "DD-PBE0": 7.1, "HISS": 6.7}, "range_in_decades": 0.8}}, "notes": ["Its rates count the other saddle given too, while the barrier and the prefactor beside them are those of r²SCAN's highest alone. A height over it is from single points at both saddles, as the search left them, with spin tested only at a narrow gap.", "Much of the cell rearranges on the way, so its barrier and prefactor may depend strongly on the cell's size."]}], "barriers_of_the_other_hops_that_were_found,_in_r²SCAN_at_the_lower_cutoff_eV": [1.04, 1.46, 1.95, 1.98], "notes": ["While its hops were searched, it settled 0.42 eV under the first search's lowest form, in r²SCAN, and they start from there.", "r²SCAN's search also met a minimum 0.18 eV under the start, with the defect 5.3 Å away and 29 of the atoms moved by over 0.5 Å. That may be a gain of the film's own.", "At the start, relaxing in HSE06 led to another structure, with a move of 0.7 Å, so that has no value."]}, {"charge": "0", "start": {"it_is": "a peroxide ion", "bonds": ["O–O at 1.497 Å"], "its_anions": [{"atom": "O", "its_metals_(and_how_many_O_each_has)": "Zn at 1.92 Å (4 O), In at 2.20 Å (5 O)", "Bader_charge_e": -0.71}, {"atom": "O", "its_metals_(and_how_many_O_each_has)": "In at 2.14 Å (5 O), In at 2.31 Å (5 O)", "Bader_charge_e": -0.67}]}, "other_charges'_lowest_forms,_with_electrons_at_the_conduction_edge": {"−1": {"away_Å": 2.6, "over_this_start,_with_that_move_but_no_barrier_eV": {"r²SCAN": -0.71, "HSE06": -0.48, "DD-PBE0": -0.85, "HISS": -0.38, "HSE06, relaxed": -0.5}}, "−2": {"away_Å": 2.8, "over_this_start,_with_that_move_but_no_barrier_eV": {"r²SCAN": -1.74, "HSE06": -1.84, "DD-PBE0": -2.9, "HISS": -2.24}}}, "search": "36 relaxations at neighbouring places, 17 NEBs and 25 saddles, some of which may be the same", "hops": [{"hop": "the O–O bond passes to another pair of O", "saddles_on_the_way": 1, "film's_change": {"furthest_move": "O by 1.83 Å", "move_over_0.5_Å": "2 O", "bonds_made": "2 In–O"}, "saddle": {"its_unstable_mode_moves_most": "O", "bonds": ["O–O at 2.041 Å", "O–O at 1.901 Å"], "its_anions": [{"atom": "O", "its_metals_(and_how_many_O_each_has)": "Zn at 1.90 Å (4 O), In at 2.14 Å (5 O), In at 2.34 Å (6 O)", "Bader_charge_e": -1.07}, {"atom": "O", "its_metals_(and_how_many_O_each_has)": "In at 2.08 Å (5 O), In at 2.18 Å (5 O), In at 2.20 Å (5 O)", "Bader_charge_e": -1.01}, {"atom": "O", "its_metals_(and_how_many_O_each_has)": "In at 2.13 Å (6 O), In at 2.18 Å (5 O)", "Bader_charge_e": -0.64}], "moving_O's_metals": "In at 2.13 Å (6 O), In at 2.18 Å (5 O)", "atoms_within_3.5_Å_of_the_moving_O_xyz": "O 0.00 0.00 0.00; O 1.13 -1.49 -0.34; O -0.53 1.96 0.21; In 0.38 1.10 -1.78; In 1.98 0.08 0.91; O 2.35 1.22 -0.78; O 1.11 0.09 2.87; Zn -0.87 2.11 2.07; In 0.07 -3.14 0.36; Ga -0.47 -0.84 3.05; O 0.62 -0.47 -3.13; O -0.64 -2.41 2.12; O -1.69 0.47 2.80", "imaginary_wavenumber_cm⁻¹": 330}, "end": {"it_is": "a peroxide ion", "bonds": ["O–O at 1.542 Å"], "its_anions": [{"atom": "O", "its_metals_(and_how_many_O_each_has)": "In at 2.17 Å (5 O), In at 2.22 Å (5 O), In at 2.30 Å (6 O)", "Bader_charge_e": -0.75}, {"atom": "O", "its_metals_(and_how_many_O_each_has)": "In at 2.24 Å (6 O), In at 2.30 Å (6 O), In at 2.53 Å (5 O)", "Bader_charge_e": -0.72}]}, "end_over_the_start_eV": {"r²SCAN": 0.45, "HSE06": 0.49, "DD-PBE0": 0.53, "HISS": 0.56, "HSE06, relaxed": 0.49}, "barrier_eV": {"r²SCAN": 1.1, "HSE06": 1.52, "DD-PBE0": 1.74, "HISS": 1.89, "HSE06, relaxed": 1.51}, "barrier's_range_across_methods": {"eV": 0.79, "percent_of_their_mean": 51}, "zero-point_change_eV": -0.06, "rates": {"100 °C": {"prefactor_THz": 44.0, "log10_of_the_rate_per_second": {"r²SCAN": -1.2, "HSE06": -6.9, "DD-PBE0": -9.8, "HISS": -11.9, "HSE06, relaxed": -6.8}, "range_in_decades": 10.6}, "250 °C": {"prefactor_THz": 33.0, "log10_of_the_rate_per_second": {"r²SCAN": 2.9, "HSE06": -1.1, "DD-PBE0": -3.2, "HISS": -4.7, "HSE06, relaxed": -1.1}, "range_in_decades": 7.6}, "400 °C": {"prefactor_THz": 29.0, "log10_of_the_rate_per_second": {"r²SCAN": 5.2, "HSE06": 2.1, "DD-PBE0": 0.5, "HISS": -0.7, "HSE06, relaxed": 2.1}, "range_in_decades": 5.9}}}], "barriers_of_the_other_hops_that_were_found,_in_r²SCAN_at_the_lower_cutoff_eV": [1.27, 1.43, 1.53, 1.72, 1.74, 1.86], "notes": ["In r²SCAN, HSE06, DD-PBE0, HISS and relaxed HSE06, another charge's lowest form lies under the top of every hop that was found, so it may sooner change its charge in a film that has free electrons. Doing so in place may take more."]}], "note_on_the_runs": "A run of rough relaxations has up to four, with the time of all and the steps of the longest.", "run_times": ["rough r²SCAN relaxations of a search, in our DFT code, 33 runs (169 atoms): 395 to 2,453 s each on 4 vCPUs (AMD EPYC, AMD EPYC 9755, Intel Xeon).", "rough r²SCAN bands, with their saddles and descents, in our DFT code, 72 runs (169 atoms): 295 to 6,524 s each on 4 vCPUs (AMD EPYC, AMD EPYC 9755, Intel Xeon).", "r²SCAN saddle search and single point, in our DFT code, 3 runs (169 atoms): 335 to 577 s each on 8 vCPUs (AMD EPYC 9755).", "single points in HSE06, DD-PBE0, HISS, with the search for lower states, in our DFT code, 6 runs (169 atoms): 42 to 78 s each on one H100.", "HSE06 saddle search and single point, in our DFT code, 3 runs (169 atoms): 34 to 66 s each on one H100.", "r²SCAN relaxation and single point, in our DFT code, 3 runs (169 atoms): 200 to 510 s each on 8 vCPUs (AMD EPYC, Intel Xeon).", "HSE06 relaxation and single point, in our DFT code, 3 runs (169 atoms): 23 to 26 s each on one H100.", "the whole cell's rough r²SCAN force constants, by finite differences, in our DFT code, 10 runs (169 atoms): 195 to 397 s each on one H100.", "single points in r²SCAN, HSE06, DD-PBE0, HISS, with the search for lower states, in our DFT code, 7 runs (169 atoms): 43 to 66 s each on one H100."]}